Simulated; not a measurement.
{"material": "C2/c Ta₂O₅(100) on Pmc2₁ AlInN₂(010) [wurtzite (10-10)]", "family": "junctions of semiconductors and insulators", "design": {"substrate": "AlInN2", "film": "Ta2O5", "fit": 1}, "method": "One abrupt interface between two stoichiometric slabs in vacuum, at 0 K, with the film strained to the substrate. Indices are on the axes of each space group's standard setting. Each crystal was relaxed beforehand in r²SCAN+rVV10 in VASP. The learned potential PET-MAD ranked its faces and endings, and with D3 chose the arrangement, and but for magnetic metals and some other magnets set the film's thinning and inner displacements and each slab's far face, which DFT holds as they are. r²SCAN+rVV10 in our DFT code (PAW, 480 eV, dipole correction) relaxed up to 6 Å on each side of the interface, and the same atoms of each slab alone, for up to three pairs of endings. The values are those of the pair with the highest work of separation less the cost of its two cuts, which is the potential's less what the bare slabs gain in DFT. Band edges are those of the unstrained bulk crystals in HSE06, plus any spin–orbit shift from r²SCAN in VASP, lined up by the atoms' potentials in each slab's middle, and followed to the interface along any field there.", "check_against_measurements": {"summary": "The valence offsets were compared with published measurements on 103 pairs, whatever face was measured, and the conduction offsets on 40, many of them derived from measured gaps. They were 0.91 and 0.93 eV off (root mean square). Half of the valence offsets were within 0.38 eV, but 19 missed by over 1 eV, and the worst by 3.9 eV. Sorted afterwards, those with a face that is said to be made neutral by a partly filled plane, or with a warning of a field, did no better than predicting no change, and those with a gap of over 6 eV were about 1.2 eV off. The work and the dipole are unchecked. About a fifth of the library was added after this comparison: most of its magnets, ordered alloys and semimetals, every crystal of over 24 atoms, and those with Pr, Nd or a noble gas.", "properties": {"valence offset": {"bar": "missed, with a mean error in a change of 0.92 eV, against a bar of 0.35 and 1.76 for predicting no change", "least_change_taken_as_resolved": "0.95 eV"}, "conduction offset": {"bar": "missed, with a mean error in a change of 0.70 eV, against a bar of 0.35 and 1.42 for predicting no change", "least_change_taken_as_resolved": "0.95 eV"}}}, "known_limit": "Our DFT code often warns that a k-mesh, which is shifted off Γ, lacks the crystal's symmetry. For 107 bulk crystals with that warning, the HSE06 gaps were within 0.1 eV of VASP's. Its effect on the slabs is untested.", "warnings": ["Under this face, AlInN₂'s ordered cell has planes with unlike shares of In and Al, where a random alloy's are alike. So its bare levels and the values belong to this ordering and ending, and needn't be the alloy's.", "AlInN₂ is a small ordered cell, which stands for a crystal whose mixed atoms are usually disordered. Its gap and band edges may differ from a random one's by a few tenths of an eV.", "This is the B form of Ta₂O₅, which is made under pressure, and not the form of usual films.", "Nothing tests how far the two crystals would react in time, or whether this interface could be grown. Other faces, endings or oxygen contents can give very different values."], "substrate": {"formula": "AlInN2", "space_group": "Pmc2_1", "lattice_lengths_A": [3.288, 5.762, 5.368], "face": "(010)", "cells_in_the_ending": 1, "outer_planes_before_relaxing": "InN, AlN at 1.0 Å, AlN at 2.7 Å", "on_the_relaxed_bare_face": "each element's outermost atom lies at a depth of 0.0 Å for N, 0.1 Å for In and 0.8 Å for Al", "hse06_gap_eV": 2.51, "r2scan_rvv10_gap_without_spin_orbit_coupling_eV": 1.75, "spin_orbit_coupling_included": true, "bare_ionisation_energy_eV": 6.05, "bare_electron_affinity_eV": 3.53}, "film": {"formula": "Ta2O5", "space_group": "C2/c", "lattice_lengths_A": [12.798, 4.838, 5.511], "face": "(100)", "cells_in_the_ending": 1, "outer_planes_before_relaxing": "O₂, Ta₂ at 0.8 Å, O₂ at 1.2 Å, O₂ at 2.5 Å", "on_the_relaxed_bare_face": "each element's outermost atom lies at a depth of 0.0 Å for O and 0.8 Å for Ta", "note": "The lattice lengths are the unstrained crystal's, and the bare levels the strained film's.", "hse06_gap_eV": 4.69, "r2scan_rvv10_gap_without_spin_orbit_coupling_eV": 3.68, "spin_orbit_coupling_included": true, "bare_ionisation_energy_eV": 8.85, "bare_electron_affinity_eV": 4.16}, "fit": "2 cells of Ta₂O₅(100) on 3 of AlInN₂(010), with [001] along [001], in 53.0 Å² and 180 atoms; the film is strained by +1.9% and −2.6% in the plane and +0.5% along its normal", "values": {"valence_offset_eV": -1.51, "conduction_offset_eV": 0.66, "work_of_separation_J_per_m2": 1.28, "shortest_distance_across_A": 2.12, "interface_dipole_eV": 1.29, "alignment": "straddling (type I), with the lower conduction edge in AlInN₂ and the higher valence edge in AlInN₂"}, "standard_errors": {}, "definitions": {"valence_offset_eV": "The film's valence edge less the substrate's.", "conduction_offset_eV": "The film's conduction edge less the substrate's.", "work_of_separation_J_per_m2": "The energy to part the interface into two relaxed slabs, with the film still strained.", "shortest_distance_across_A": "The shortest distance between an atom of the substrate and one of the film.", "interface_dipole_eV": "How far joining raises the film's levels against the substrate's, from where a common vacuum level puts them."}, "search": ["the learned potential PET-MAD, with D3's dispersion, relaxed 32 placings, and has a work of separation of 1.13 J/m² for this one", "AlInN₂ ends, before relaxing and in one cell of its face, in InN, AlN at 1.0 Å, AlN at 2.7 Å", "Ta₂O₅ ends, before relaxing and in one cell of its face, in O₂, Ta₂ at 0.8 Å, O₂ at 1.2 Å, O₂ at 2.5 Å", "AlInN₂'s indices are on its ordered cell's axes, and its (010) is the (10-10) face of its parent wurtzite"], "other_endings": [], "bonding": "shortest distance across 2.12 Å (Ta–N, the film's atom first); contacts within 1.17 times their covalent radii and 0.7 Å of both atoms' shortest: Ta–N 3.8 per nm² at 2.12–2.17 Å, O–In 7.6 per nm² at 2.25–2.43 Å", "structure": {"cell_A": [[0.0, 5.368, 0.0], [-9.864, 0.0, 0.0], [0.0, 0.0, 53.76]], "symbols": "In N Al N N Al N In In N Al N N Al N In In N Al N N Al N In In N Al N N Al N In In N Al N N Al N In In N Al N N Al N In In N Al N N Al N In In N Al N N Al N In In N Al N N Al N In In N Al N N Al N In In N Al N N Al N In In N Al N N Al N In O O Ta Ta O O O O O O Ta Ta O O O O Ta Ta O O O O O O Ta Ta O O O O Ta Ta O O O O O O Ta Ta O O O O Ta Ta O O O O O O Ta Ta O O O O Ta Ta O O O O O O Ta Ta O O O O Ta Ta O O O O O O Ta Ta O O", "substrate_atoms": 96, "positions_from_the_learned_potential_A": [[-6.58, 5.17, 6.93], [-6.58, 3.13, 6.78], [-4.93, 2.66, 7.56], [-4.93, 0.78, 7.8], [-4.93, 3.48, 9.32], [-4.93, 5.35, 9.54], [-6.58, 0.51, 10.35], [-6.58, 2.69, 10.42], [-6.58, 5.36, 12.45], [-6.58, 3.18, 12.53], [-4.93, 2.67, 13.39], [-4.93, 0.8, 13.54], [-4.93, 3.48, 15.09], [-4.93, 5.36, 15.24], [-6.58, 0.5, 16.1], [-6.58, 2.68, 16.18], [-6.58, 5.36, 18.21], [-6.58, 3.18, 18.29], [-4.93, 2.67, 19.15], [-4.93, 0.8, 19.31], [-4.93, 3.48, 20.85], [-4.93, 5.36, 21.0], [-6.58, 0.5, 21.87], [-6.58, 2.68, 21.95], [-6.57, 0.0, 23.97], [-6.57, 3.18, 24.05], [-4.89, 2.66, 24.83], [-4.87, 0.78, 25.0], [-4.88, 3.45, 26.53], [-4.94, 5.31, 26.72], [-6.58, 0.43, 27.29], [-6.56, 2.46, 27.33], [-3.29, 5.17, 6.93], [-3.29, 3.13, 6.78], [-1.64, 2.66, 7.56], [-1.65, 0.78, 7.8], [-1.65, 3.48, 9.32], [-1.64, 5.35, 9.54], [-3.29, 0.51, 10.35], [-3.29, 2.69, 10.42], [-3.29, 5.36, 12.45], [-3.29, 3.18, 12.53], [-1.64, 2.67, 13.39], [-1.64, 0.8, 13.54], [-1.64, 3.48, 15.09], [-1.64, 5.36, 15.24], [-3.29, 0.5, 16.1], [-3.29, 2.68, 16.18], [-3.29, 5.36, 18.21], [-3.29, 3.18, 18.29], [-1.64, 2.67, 19.15], [-1.64, 0.8, 19.31], [-1.64, 3.48, 20.85], [-1.64, 5.36, 21.0], [-3.29, 0.5, 21.87], [-3.29, 2.68, 21.95], [-3.23, 5.37, 23.97], [-3.24, 3.19, 24.03], [-1.64, 2.69, 24.96], [-1.66, 0.81, 25.19], [-1.66, 3.53, 26.69], [-1.63, 0.04, 26.94], [-3.4, 0.5, 27.82], [-3.33, 2.66, 27.66], [-0.0, 5.17, 6.93], [-0.0, 3.13, 6.78], [-8.22, 2.66, 7.56], [-8.22, 0.78, 7.8], [-8.22, 3.48, 9.32], [-8.22, 5.35, 9.54], [-0.0, 0.51, 10.35], [-0.0, 2.69, 10.42], [0.0, 5.36, 12.45], [0.0, 3.18, 12.53], [-8.22, 2.67, 13.39], [-8.22, 0.8, 13.54], [-8.22, 3.48, 15.09], [-8.22, 5.36, 15.24], [0.0, 0.5, 16.1], [0.0, 2.68, 16.18], [0.0, 5.36, 18.21], [0.0, 3.18, 18.29], [-8.22, 2.67, 19.15], [-8.22, 0.8, 19.31], [-8.22, 3.48, 20.85], [-8.22, 5.36, 21.0], [0.0, 0.5, 21.87], [0.0, 2.68, 21.95], [-0.06, 0.01, 23.97], [-0.04, 3.2, 24.04], [-8.26, 2.67, 24.85], [-8.27, 0.8, 24.96], [-8.25, 3.47, 26.56], [-8.21, 5.35, 26.68], [-9.73, 0.59, 27.68], [-9.84, 2.78, 27.75], [-0.83, 1.49, 46.98], [-5.39, 4.17, 46.98], [-1.75, 5.35, 46.2], [-4.46, 2.67, 46.2], [-2.92, 3.81, 46.25], [-3.3, 1.13, 46.26], [-5.02, 2.76, 44.39], [-1.19, 0.08, 44.39], [-3.42, 4.67, 43.04], [-2.79, 1.99, 43.04], [-4.35, 3.14, 42.65], [-1.86, 0.45, 42.65], [-5.21, 1.37, 41.85], [-1.0, 4.05, 41.85], [-3.47, 3.03, 40.72], [-2.74, 0.34, 40.72], [-4.33, 1.28, 39.92], [-1.87, 3.97, 39.92], [-5.24, 5.09, 39.54], [-0.96, 2.4, 39.54], [-2.55, 4.31, 38.17], [-3.66, 1.63, 38.17], [-0.96, 0.85, 36.8], [-5.25, 3.53, 36.8], [-1.88, 4.66, 36.42], [-4.33, 1.97, 36.42], [-2.74, 2.91, 35.62], [-3.46, 0.23, 35.62], [-1.0, 4.58, 34.48], [-5.19, 1.86, 34.46], [-1.88, 2.77, 33.82], [-4.36, 0.12, 33.55], [-2.76, 1.25, 33.3], [-3.38, 3.94, 33.21], [-4.86, 0.57, 31.8], [-0.97, 3.14, 32.17], [-3.31, 2.52, 29.89], [-2.69, 5.1, 30.57], [-4.23, 0.6, 29.86], [-1.76, 3.43, 30.54], [-5.28, 4.45, 29.52], [-0.96, 1.83, 29.72], [-5.76, 1.49, 46.98], [-0.46, 4.17, 46.98], [-6.68, 5.35, 46.2], [-9.39, 2.67, 46.2], [-7.85, 3.81, 46.25], [-8.23, 1.13, 46.26], [-0.08, 2.76, 44.39], [-6.13, 0.08, 44.39], [-8.35, 4.67, 43.04], [-7.72, 1.99, 43.04], [-9.28, 3.14, 42.65], [-6.79, 0.45, 42.65], [-0.27, 1.37, 41.85], [-5.93, 4.05, 41.85], [-8.4, 3.03, 40.72], [-7.67, 0.34, 40.72], [-9.26, 1.28, 39.92], [-6.81, 3.97, 39.92], [-0.31, 5.09, 39.54], [-5.9, 2.4, 39.54], [-7.48, 4.31, 38.17], [-8.59, 1.63, 38.17], [-5.89, 0.85, 36.8], [-0.31, 3.53, 36.8], [-6.81, 4.66, 36.42], [-9.26, 1.97, 36.42], [-7.67, 2.91, 35.62], [-8.4, 0.23, 35.62], [-5.91, 4.57, 34.46], [-0.25, 1.85, 34.49], [-6.82, 2.78, 33.79], [-9.32, 0.12, 33.54], [-7.73, 1.27, 33.28], [-8.33, 3.96, 33.29], [-9.82, 0.41, 31.75], [-6.1, 3.19, 32.03], [-8.19, 2.21, 29.76], [-7.79, 4.86, 30.12], [-9.34, 0.6, 29.8], [-6.67, 3.34, 30.3], [-0.45, 4.21, 29.43], [-5.67, 1.93, 29.43]], "relaxed_positions_A": [[-6.58, 5.17, 6.93], [-6.58, 3.13, 6.78], [-4.93, 2.66, 7.56], [-4.93, 0.78, 7.8], [-4.93, 3.48, 9.32], [-4.93, 5.35, 9.54], [-6.58, 0.51, 10.35], [-6.58, 2.69, 10.42], [-6.58, 5.36, 12.45], [-6.58, 3.18, 12.53], [-4.93, 2.67, 13.39], [-4.93, 0.8, 13.54], [-4.93, 3.48, 15.09], [-4.93, 5.36, 15.24], [-6.58, 0.5, 16.1], [-6.58, 2.68, 16.18], [-6.58, 5.36, 18.21], [-6.58, 3.18, 18.29], [-4.93, 2.67, 19.15], [-4.93, 0.8, 19.31], [-4.93, 3.48, 20.85], [-4.93, 5.36, 21.0], [-6.58, 0.5, 21.87], [-6.58, 2.68, 21.95], [-6.57, 0.0, 23.98], [-6.58, 3.18, 24.05], [-4.89, 2.65, 24.85], [-4.88, 0.78, 25.02], [-4.9, 3.44, 26.55], [-4.97, 5.31, 26.73], [-6.6, 0.41, 27.34], [-6.58, 2.44, 27.36], [-3.29, 5.17, 6.93], [-3.29, 3.13, 6.78], [-1.64, 2.66, 7.56], [-1.65, 0.78, 7.8], [-1.65, 3.48, 9.32], [-1.64, 5.35, 9.54], [-3.29, 0.51, 10.35], [-3.29, 2.69, 10.42], [-3.29, 5.36, 12.45], [-3.29, 3.18, 12.53], [-1.64, 2.67, 13.39], [-1.64, 0.8, 13.54], [-1.64, 3.48, 15.09], [-1.64, 5.36, 15.24], [-3.29, 0.5, 16.1], [-3.29, 2.68, 16.18], [-3.29, 5.36, 18.21], [-3.29, 3.18, 18.29], [-1.64, 2.67, 19.15], [-1.64, 0.8, 19.31], [-1.64, 3.48, 20.85], [-1.64, 5.36, 21.0], [-3.29, 0.5, 21.87], [-3.29, 2.68, 21.95], [-3.24, 5.37, 23.98], [-3.25, 3.19, 24.04], [-1.65, 2.69, 24.97], [-1.66, 0.81, 25.21], [-1.67, 3.53, 26.71], [-1.64, 0.05, 26.96], [-3.41, 0.5, 27.85], [-3.34, 2.68, 27.69], [-0.0, 5.17, 6.93], [-0.0, 3.13, 6.78], [-8.22, 2.66, 7.56], [-8.22, 0.78, 7.8], [-8.22, 3.48, 9.32], [-8.22, 5.35, 9.54], [-0.0, 0.51, 10.35], [-0.0, 2.69, 10.42], [0.0, 5.36, 12.45], [0.0, 3.18, 12.53], [-8.22, 2.67, 13.39], [-8.22, 0.8, 13.54], [-8.22, 3.48, 15.09], [-8.22, 5.36, 15.24], [0.0, 0.5, 16.1], [0.0, 2.68, 16.18], [0.0, 5.36, 18.21], [0.0, 3.18, 18.29], [-8.22, 2.67, 19.15], [-8.22, 0.8, 19.31], [-8.22, 3.48, 20.85], [-8.22, 5.36, 21.0], [0.0, 0.5, 21.87], [0.0, 2.68, 21.95], [-0.07, 0.01, 23.97], [-0.05, 3.2, 24.05], [-8.27, 2.66, 24.86], [-8.28, 0.79, 24.97], [-8.25, 3.47, 26.56], [-8.2, 5.35, 26.68], [-9.72, 0.59, 27.7], [-9.83, 2.79, 27.76], [-0.81, 1.47, 47.02], [-5.37, 4.15, 47.01], [-1.74, 5.34, 46.23], [-4.44, 2.65, 46.23], [-2.91, 3.8, 46.28], [-3.28, 1.11, 46.29], [-5.0, 2.75, 44.42], [-1.18, 0.07, 44.42], [-3.4, 4.66, 43.07], [-2.77, 1.97, 43.07], [-4.33, 3.12, 42.68], [-1.84, 0.43, 42.68], [-5.19, 1.35, 41.88], [-0.98, 4.03, 41.88], [-3.45, 3.01, 40.75], [-2.73, 0.32, 40.75], [-4.32, 1.27, 39.95], [-1.86, 3.95, 39.95], [-5.23, 5.07, 39.57], [-0.95, 2.39, 39.57], [-2.53, 4.29, 38.2], [-3.64, 1.61, 38.2], [-0.94, 0.83, 36.84], [-5.23, 3.52, 36.83], [-1.86, 4.64, 36.45], [-4.31, 1.96, 36.45], [-2.72, 2.89, 35.65], [-3.45, 0.21, 35.65], [-0.98, 4.58, 34.52], [-5.17, 1.86, 34.5], [-1.86, 2.78, 33.84], [-4.35, 0.13, 33.57], [-2.75, 1.25, 33.33], [-3.36, 3.94, 33.25], [-4.85, 0.55, 31.83], [-0.94, 3.14, 32.21], [-3.28, 2.51, 29.94], [-2.67, 5.1, 30.58], [-4.21, 0.61, 29.86], [-1.73, 3.43, 30.57], [-5.25, 4.44, 29.54], [-0.92, 1.82, 29.77], [-5.75, 1.47, 47.02], [-0.44, 4.15, 47.01], [-6.67, 5.34, 46.23], [-9.38, 2.65, 46.23], [-7.84, 3.8, 46.28], [-8.21, 1.11, 46.29], [-0.07, 2.75, 44.42], [-6.11, 0.07, 44.42], [-8.33, 4.66, 43.07], [-7.7, 1.97, 43.07], [-9.26, 3.12, 42.68], [-6.77, 0.43, 42.68], [-0.26, 1.35, 41.88], [-5.91, 4.03, 41.88], [-8.38, 3.01, 40.75], [-7.66, 0.32, 40.75], [-9.25, 1.27, 39.95], [-6.79, 3.95, 39.95], [-0.29, 5.07, 39.57], [-5.88, 2.39, 39.57], [-7.47, 4.29, 38.2], [-8.57, 1.61, 38.2], [-5.87, 0.83, 36.84], [-0.3, 3.52, 36.83], [-6.79, 4.64, 36.45], [-9.25, 1.96, 36.45], [-7.66, 2.89, 35.65], [-8.38, 0.21, 35.65], [-5.9, 4.57, 34.49], [-0.23, 1.84, 34.52], [-6.81, 2.79, 33.81], [-9.31, 0.13, 33.56], [-7.72, 1.27, 33.31], [-8.3, 3.96, 33.33], [-9.8, 0.39, 31.78], [-6.05, 3.18, 32.06], [-8.16, 2.23, 29.73], [-7.77, 4.87, 30.22], [-9.31, 0.6, 29.78], [-6.64, 3.36, 30.34], [-0.42, 4.21, 29.45], [-5.64, 1.93, 29.44]], "largest_force_eV_per_A": 0.059}, "run_times": ["structure search with the learned potential PET-MAD and D3 (180 atoms): 374 s on 16 vCPUs (AMD EPYC).", "r²SCAN+rVV10 potentials and edges of a bulk crystal in our DFT code, 2 runs (8 to 14 atoms): 5 to 9 s each on 16 vCPUs (AMD EPYC, Intel Xeon).", "HSE06 band edges of a bulk crystal in our DFT code, 2 runs (8 to 14 atoms): 9 to 10 s each on 16 vCPUs (AMD EPYC).", "r²SCAN+rVV10 relaxation of a slab in our DFT code, 3 runs (84 to 180 atoms): 70 to 1,033 s each on 16 vCPUs (AMD EPYC, Intel Xeon).", "r²SCAN+rVV10 single point of a slab in our DFT code, 3 runs (84 to 180 atoms): 23 to 255 s each on 16 vCPUs (AMD EPYC, Intel Xeon)."]}